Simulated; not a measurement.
{"formula": "Na2Se·5H2O", "space_group": "Cmcm", "property": "effective masses", "method": {"name": "r²SCAN+rVV10 without spin–orbit coupling or phonons, as the bare bands' conductivity masses, averaged over each edge's carriers at 300 K", "program": "The DFT code and BoltzTraP2 26.3.1", "known_error": "We have no test on bands as narrow as its holes', whose masses depend strongly on the functional, and whose real carriers often hop as small polarons, while in our tests the electrons' masses of 12 semiconductors were 8% off HSE06's."}, "notes": ["The layers lie in the ac plane.", "A carrier's mass is the harmonic mean over directions.", "The distance to the next band is the least at one k-point, among the states within 0.1 eV of the edge.", "Coordinates of k are in the reciprocal axes of the conventional cell.", "The remaining notes are on the crystal's structure and ground state.", "The gap in r²SCAN+rVV10 is typically 20 to 30% too narrow, by our tests."], "values": {"electron_mass_mₑ": 0.4, "electron_masses_by_direction_mₑ": {"along a": 0.36, "along c": 0.39, "along b": 0.47}, "electron_mass_within_layers_mₑ": 0.38, "electron_density_of_states_mass_mₑ": 0.4, "effective_density_of_conduction_states_at_300_K_per_cm3": 6.3e+18, "conduction_bottom_at": "Γ", "distance_to_the_next_conduction_band_eV": 1.56, "hole_mass_mₑ": 4.7, "hole_masses_by_direction_mₑ": {"along a": 2.6, "along c": 4.5, "along b": 44}, "hole_mass_within_layers_mₑ": 3.3, "hole_density_of_states_mass_mₑ": 12, "effective_density_of_valence_states_at_300_K_per_cm3": 9.8e+20, "valence_top_at": "near k = (0.1, 0.07, 0.16)", "distance_to_the_next_valence_band_eV": 0.0}, "structure": {"cell": {"a": 6.469, "b": 12.67, "c": 8.767}, "sites": [["Na", "4a", 0, 0, 0], ["Na", "4c", 0, 0.4499, 0.25], ["O", "4c", 0, 0.0853, 0.25], ["O", "16h", 0.2419, 0.3805, 0.0754], ["H", "8g", 0.1216, 0.1311, 0.25], ["H", "16h", 0.1751, 0.355, 0.5182], ["H", "16h", 0.1877, 0.181, 0.62], ["Se", "4c", 0, 0.6844, 0.25]], "relaxed_in": "r²SCAN+rVV10", "starting_structure": "a guess, made by putting other elements into another crystal's structure, and relaxing or resizing it with learned potentials"}, "ground_state": {"method": "r²SCAN+rVV10", "program": "dft", "energy_above_hull_meV_per_atom": 0, "magnetic_order": "none"}, "run_times": {"this_property": ["r²SCAN+rVV10 single point with band energies, 6 runs (36 atoms, 36 k-points): from 6 s (bands at 37 k-points) to 39 s (bands at 320 k-points) on 16 vCPUs, summing to 2.2 min.", "r²SCAN+rVV10 single point with band energies (36 atoms, 36 k-points, bands at 1 k-point): 12 s on 4 vCPUs (Intel Xeon).", "BoltzTraP2, band interpolation and Boltzmann transport (36 atoms, 7 bands, 672 irreducible k-points): 18 s on 4 vCPUs (AMD EPYC).", "Together these used 38 vCPU-minutes."]}}